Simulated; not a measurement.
{"series": "Defects on a site of Ga in zinc-blende GaP, at the charge +2", "what_changes": "the guest", "about": "These values are gathered from the members' own records, and the series may have further members that aren't given here. A pair of members is compared in the methods that have both. The methods disagree on it if two put it in opposite orders, each by more than any stated margin, and it's otherwise too close to tell if one is within that margin. Signs are counted likewise. A percentage is null where the mean size is within the margin. Agreement between methods doesn't show that they're right.", "quantities": [{"quantity": "the relaxation volume with the Fermi level tied to the conduction band's edge, in Å³", "methods_and_checks": ["Plane-wave PAW DFT, from supercells' stresses, with each method on its own lattice. Against measurements, and as a share of their mean size, HSE06 missed the volumes of 12 dopants in Si, Ge, GaAs and diamond by 20% on average, the pressure shifts of 16 levels in Si, Ge, GaAs and InP by 19%, and the traceless dipoles of 6 defects in Si and diamond by 26%, with every clear sign right. Most of those levels' shifts are largely the band's own. No other host was checked, and so no oxide or nitride."], "members": [{"member": "As on a site of Ga", "note": "The search met a lower arrangement of the same atoms, as another defect or with the host rebuilt, so this one is only metastable.", "HSE06": -2.3, "DD-r²SCAN": -1.4, "r²SCAN": -1.1}, {"member": "P on a site of Ga", "HSE06": -8.4, "DD-r²SCAN": -7.4, "r²SCAN": -7.3}, {"member": "Sb on a site of Ga", "HSE06": 7.0, "DD-r²SCAN": 7.9, "r²SCAN": 8.2}], "agreement": {"margin": 0.7, "all methods": {"on_each_member's_sign": {"agree": 3, "disagree": 0}, "on_each_pair's_order": {"agree": 3, "disagree": 0}}, "DD-r²SCAN against HSE06": {"on_each_member's_sign": {"agree": 3, "disagree": 0}, "on_each_pair's_order": {"agree": 3, "disagree": 0}, "mean_difference": 0.933, "mean_absolute_difference_as_percent_of_the_mean_size": 15.8, "mean_absolute_difference_in_changes_between_members_as_percent_of_their_mean_size": 0.6}, "r²SCAN against HSE06": {"on_each_member's_sign": {"agree": 3, "disagree": 0}, "on_each_pair's_order": {"agree": 3, "disagree": 0}, "mean_difference": 1.17, "mean_absolute_difference_as_percent_of_the_mean_size": 19.8, "mean_absolute_difference_in_changes_between_members_as_percent_of_their_mean_size": 0.6}}}]}